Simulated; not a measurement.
{"material": "P6₃/mmc Zn(0001) on Pnma Sn₂S₃(001)", "family": "metals on semiconductors and insulators", "design": {"substrate": "Sn2S3", "film": "Zn", "fit": 1}, "method": "One abrupt interface between two stoichiometric slabs in vacuum, at 0 K, with the film strained to the substrate. Indices are on the axes of each space group's standard setting. Each crystal was relaxed beforehand in r²SCAN+rVV10 in VASP. The learned potential PET-MAD ranked its faces and endings, and with D3 chose the arrangement, and but for magnetic metals and some other magnets set the film's thinning and inner displacements and each slab's far face, which DFT holds as they are. r²SCAN+rVV10 in our DFT code (PAW, 480 eV, dipole correction) relaxed up to 6 Å on each side of the interface, and the same atoms of each slab alone, for up to three pairs of endings. The values are those of the pair with the highest work of separation less the cost of its two cuts, which is the potential's less what the bare slabs gain in DFT. Band edges are those of the unstrained bulk crystals in HSE06, plus any spin–orbit shift from r²SCAN in VASP, lined up by the atoms' potentials in each slab's middle, and followed to the interface along any field there.", "check_against_measurements": {"summary": "The barriers were compared with published measurements on 249 pairs, whatever face was measured and with a pair's two barriers related by its measured gap, and were 0.45 eV off for electrons and 0.53 for holes (root mean square), with the largest misses on wide gaps. Their differences between two substrates under one metal beat predicting none, though for electrons only narrowly without the gaps of over 5 eV, but those between two metals on one substrate didn't: they were 0.44 eV off against 0.38, though 70% of those measured at 0.2 eV or more had the right sign. The works were compared with those of 62 pairs, mostly from liquid drops on ceramics or glass and then raised by 28% (the median by which the solid metals' calculated surface energies exceed their liquids' measured surface tensions), and were 0.76 J/m² too high on average, most of all on nitrides, SiC and diamond, and their differences were worse than predicting none (1.04 against 0.54 J/m²). The dipole is unchecked. Where two metals' barriers were calculated to differ by 0.65 eV or more, the measured difference was typically a third of that, so a ranking of metals is the calculation's, and may not hold in real contacts. The 25 electron barriers that were calculated at 0.6 eV or less, with 1.5 eV or more for holes, were 0.5 eV too low on average. About a fifth of the library was added after this comparison: most of its magnets, ordered alloys and semimetals, every crystal of over 24 atoms, and those with Pr, Nd or a noble gas. Eleven electron barriers with those metals, seven of them Cr's, were then 0.77 eV off, or 0.43 without Cr on BN, which was 2.2 eV too low. Three more were stopped unfinished.", "properties": {"electron barrier": {"bar": "missed, with an error in a change of substrate of 0.63 eV, against a bar of 0.40 and 1.31 for predicting no change", "least_change_taken_as_resolved": "0.65 eV"}, "hole barrier": {"bar": "missed, with an error in a change of substrate of 0.80 eV, against a bar of 0.40 and 1.71 for predicting no change", "least_change_taken_as_resolved": "0.8 eV"}}, "failed": {"a barrier's change between two metals on one substrate": "an error of 0.44 eV, against a bar of 0.40 and 0.38 for predicting no change", "work of separation": "an error in a change of 1.04 J/m², against a bar of 0.45 and 0.54 for predicting no change"}}, "warnings": ["Nothing tests how far the two crystals would react in time, or whether this interface could be grown. Other faces, endings or oxygen contents can give very different values."], "caution": "Some of these results are doubtful; see the notes after them.", "substrate": {"formula": "Sn2S3", "space_group": "Pnma", "lattice_lengths_A": [8.954, 3.755, 14.103], "face": "(001)", "cells_in_the_ending": 1, "outer_planes_before_relaxing": "S, Sn at 0.6 Å, S at 1.5 Å, Sn at 2.3 Å", "on_the_relaxed_bare_face": "each element's outermost atom lies at a depth of 0.0 Å for S and 0.7 Å for Sn", "hse06_gap_eV": 1.22, "r2scan_rvv10_gap_without_spin_orbit_coupling_eV": 0.81, "spin_orbit_coupling_included": true, "bare_ionisation_energy_eV": 5.61, "bare_electron_affinity_eV": 4.39}, "film": {"formula": "Zn", "space_group": "P6_3/mmc", "lattice_lengths_A": [2.628, 2.628, 4.727], "face": "(0001)", "cells_in_the_ending": 1, "outer_planes_before_relaxing": "Zn, Zn at 2.4 Å", "note": "The lattice lengths are the unstrained crystal's, and the bare levels the strained film's.", "bare_work_function_eV": 4.24}, "fit": "12 cells of Zn(0001) on 2 of Sn₂S₃(001), with [1-210] along [010], in 67.3 Å² and 140 atoms; the film is strained by −1.6% and −4.7% in the plane and +6.9% along its normal", "values": {"electron_barrier_eV": 0.3, "hole_barrier_eV": 0.92, "work_of_separation_J_per_m2": 0.4, "shortest_distance_across_A": 2.4, "interface_dipole_eV": -0.44}, "standard_errors": {}, "definitions": {"electron_barrier_eV": "The substrate's conduction edge less the Fermi level.", "hole_barrier_eV": "The Fermi level less the substrate's valence edge.", "work_of_separation_J_per_m2": "The energy to part the interface into two relaxed slabs, with the film still strained.", "shortest_distance_across_A": "The shortest distance between an atom of the substrate and one of the film.", "interface_dipole_eV": "How far joining raises the film's levels against the substrate's, from where a common vacuum level puts them."}, "search": ["the learned potential PET-MAD, with D3's dispersion, relaxed 32 placings, and has a work of separation of 0.64 J/m² for this one", "Sn₂S₃ ends, before relaxing and in one cell of its face, in S, Sn at 0.6 Å, S at 1.5 Å, Sn at 2.3 Å", "Zn ends, before relaxing and in one cell of its face, in Zn, Zn at 2.4 Å"], "other_endings": [], "bonding": "shortest distance across 2.40 Å (Zn–S, the film's atom first); contacts within 1.17 times their covalent radii and 0.7 Å of both atoms' shortest: Zn–S 5.9 per nm² at 2.40–2.62 Å", "structure": {"cell_A": [[7.51, 0.0, 0.0], [0.0, 8.954, 0.0], [0.0, 0.0, 53.76]], "symbols": "S Sn S Sn S S Sn S Sn S S Sn S Sn S S Sn S Sn S S Sn S Sn S S Sn S Sn S S Sn S Sn S S Sn S Sn S S Sn S Sn S S Sn S Sn S S Sn S Sn S S Sn S Sn S S Sn S Sn S S Sn S Sn S S Sn S Sn S S Sn S Sn S Zn Zn Zn Zn Zn Zn Zn Zn Zn Zn Zn Zn Zn Zn Zn Zn Zn Zn Zn Zn Zn Zn Zn Zn Zn Zn Zn Zn Zn Zn Zn Zn Zn Zn Zn Zn Zn Zn Zn Zn Zn Zn Zn Zn Zn Zn Zn Zn Zn Zn Zn Zn Zn Zn Zn Zn Zn Zn Zn Zn", "substrate_atoms": 80, "positions_from_the_learned_potential_A": [[2.81, 7.04, 7.2], [0.94, 8.74, 7.91], [0.93, 4.22, 8.67], [2.81, 5.85, 9.4], [2.81, 1.44, 10.18], [0.94, 7.45, 10.2], [0.94, 3.03, 10.93], [2.82, 4.66, 11.69], [2.82, 0.17, 12.57], [0.94, 1.92, 13.19], [0.94, 6.39, 14.26], [2.82, 4.65, 14.88], [2.82, 0.18, 15.75], [0.94, 7.49, 16.52], [0.94, 3.02, 17.2], [2.82, 5.93, 17.31], [2.82, 1.46, 17.98], [0.94, 8.78, 18.75], [0.94, 4.31, 19.63], [2.82, 2.56, 20.24], [2.82, 7.04, 21.31], [0.94, 8.78, 21.93], [0.94, 4.3, 22.8], [2.82, 5.94, 23.57], [2.82, 1.45, 24.25], [0.94, 7.5, 24.36], [0.94, 3.01, 25.04], [2.82, 4.65, 25.81], [2.82, 0.17, 26.68], [0.94, 1.92, 27.3], [0.94, 6.39, 28.36], [2.82, 4.65, 28.98], [2.82, 0.21, 29.89], [0.93, 7.53, 30.6], [0.96, 3.04, 31.2], [2.82, 5.97, 31.46], [2.82, 1.45, 32.1], [0.9, 8.8, 32.98], [0.98, 4.61, 33.37], [2.81, 2.85, 34.22], [6.57, 7.04, 7.2], [4.69, 8.74, 7.91], [4.69, 4.22, 8.67], [6.57, 5.85, 9.4], [6.57, 1.44, 10.18], [4.69, 7.45, 10.2], [4.69, 3.03, 10.93], [6.57, 4.66, 11.69], [6.57, 0.17, 12.57], [4.69, 1.92, 13.19], [4.69, 6.39, 14.26], [6.57, 4.65, 14.88], [6.57, 0.18, 15.75], [4.69, 7.49, 16.52], [4.69, 3.02, 17.2], [6.57, 5.93, 17.31], [6.57, 1.46, 17.98], [4.69, 8.78, 18.75], [4.69, 4.31, 19.63], [6.57, 2.56, 20.24], [6.57, 7.04, 21.31], [4.69, 8.78, 21.93], [4.69, 4.3, 22.8], [6.57, 5.94, 23.57], [6.57, 1.45, 24.25], [4.69, 7.5, 24.36], [4.69, 3.01, 25.04], [6.57, 4.65, 25.81], [6.57, 0.17, 26.68], [4.69, 1.92, 27.3], [4.69, 6.39, 28.36], [6.57, 4.65, 28.98], [6.57, 0.21, 29.86], [4.7, 7.53, 30.6], [4.67, 3.04, 31.2], [6.57, 5.95, 31.47], [6.57, 1.5, 32.05], [4.74, 8.8, 32.99], [4.65, 4.61, 33.37], [6.57, 2.94, 34.14], [1.61, 6.13, 46.56], [1.61, 4.65, 44.04], [1.61, 6.13, 41.52], [1.61, 4.67, 39.19], [1.59, 6.13, 36.08], [1.61, 1.66, 46.56], [1.61, 0.17, 44.04], [1.61, 1.66, 41.52], [1.6, 0.11, 39.14], [1.57, 1.55, 36.57], [0.36, 8.37, 46.56], [0.36, 6.88, 44.04], [0.36, 8.37, 41.52], [0.36, 6.89, 38.61], [0.4, 8.41, 35.5], [6.62, 6.13, 46.56], [6.62, 4.65, 44.04], [6.62, 6.13, 41.52], [6.62, 4.67, 39.14], [6.62, 6.25, 36.22], [0.36, 3.9, 46.56], [0.36, 2.41, 44.04], [0.36, 3.89, 41.52], [0.36, 2.36, 39.04], [0.36, 3.96, 36.83], [6.62, 1.66, 46.56], [6.62, 0.17, 44.04], [6.62, 1.66, 41.52], [6.61, 0.12, 38.87], [6.62, 1.62, 36.22], [5.37, 8.37, 46.56], [5.37, 6.88, 44.04], [5.37, 8.37, 41.52], [5.36, 6.89, 38.59], [5.31, 8.41, 35.51], [4.12, 6.13, 46.56], [4.12, 4.65, 44.04], [4.12, 6.13, 41.52], [4.11, 4.68, 39.19], [4.13, 6.12, 36.08], [5.37, 3.9, 46.56], [5.37, 2.41, 44.04], [5.37, 3.89, 41.52], [5.36, 2.36, 39.04], [5.36, 3.96, 36.82], [4.12, 1.66, 46.56], [4.12, 0.17, 44.04], [4.12, 1.66, 41.52], [4.11, 0.11, 39.17], [4.16, 1.53, 36.64], [2.87, 8.37, 46.56], [2.87, 6.88, 44.04], [2.87, 8.37, 41.52], [2.86, 6.87, 38.67], [2.85, 8.32, 36.3], [2.87, 3.9, 46.56], [2.87, 2.41, 44.04], [2.87, 3.89, 41.52], [2.86, 2.4, 38.76], [2.86, 3.95, 36.58]], "relaxed_positions_A": [[2.81, 7.04, 7.2], [0.94, 8.74, 7.91], [0.93, 4.22, 8.67], [2.81, 5.85, 9.4], [2.81, 1.44, 10.18], [0.94, 7.45, 10.2], [0.94, 3.03, 10.93], [2.82, 4.66, 11.69], [2.82, 0.17, 12.57], [0.94, 1.92, 13.19], [0.94, 6.39, 14.26], [2.82, 4.65, 14.88], [2.82, 0.18, 15.75], [0.94, 7.49, 16.52], [0.94, 3.02, 17.2], [2.82, 5.93, 17.31], [2.82, 1.46, 17.98], [0.94, 8.78, 18.75], [0.94, 4.31, 19.63], [2.82, 2.56, 20.24], [2.82, 7.04, 21.31], [0.94, 8.78, 21.93], [0.94, 4.3, 22.8], [2.82, 5.94, 23.57], [2.82, 1.45, 24.25], [0.94, 7.5, 24.36], [0.94, 3.01, 25.04], [2.82, 4.65, 25.81], [2.82, 0.17, 26.68], [0.94, 1.92, 27.3], [0.94, 6.39, 28.36], [2.82, 4.65, 28.98], [2.82, 0.2, 29.85], [0.93, 7.54, 30.61], [0.96, 3.04, 31.12], [2.82, 5.97, 31.42], [2.82, 1.5, 32.05], [0.9, 8.84, 32.96], [1.0, 4.6, 33.39], [2.81, 2.82, 34.2], [6.57, 7.04, 7.2], [4.69, 8.74, 7.91], [4.69, 4.22, 8.67], [6.57, 5.85, 9.4], [6.57, 1.44, 10.18], [4.69, 7.45, 10.2], [4.69, 3.03, 10.93], [6.57, 4.66, 11.69], [6.57, 0.17, 12.57], [4.69, 1.92, 13.19], [4.69, 6.39, 14.26], [6.57, 4.65, 14.88], [6.57, 0.18, 15.75], [4.69, 7.49, 16.52], [4.69, 3.02, 17.2], [6.57, 5.93, 17.31], [6.57, 1.46, 17.98], [4.69, 8.78, 18.75], [4.69, 4.31, 19.63], [6.57, 2.56, 20.24], [6.57, 7.04, 21.31], [4.69, 8.78, 21.93], [4.69, 4.3, 22.8], [6.57, 5.94, 23.57], [6.57, 1.45, 24.25], [4.69, 7.5, 24.36], [4.69, 3.01, 25.04], [6.57, 4.65, 25.81], [6.57, 0.17, 26.68], [4.69, 1.92, 27.3], [4.69, 6.39, 28.36], [6.57, 4.65, 28.98], [6.57, 0.19, 29.8], [4.71, 7.54, 30.61], [4.68, 3.04, 31.12], [6.57, 5.96, 31.45], [6.57, 1.53, 31.99], [4.74, 8.84, 32.96], [4.64, 4.6, 33.39], [6.57, 2.92, 34.11], [1.61, 6.11, 46.66], [1.61, 4.62, 44.14], [1.6, 6.11, 41.62], [1.61, 4.65, 39.19], [1.58, 6.13, 36.16], [1.61, 1.63, 46.66], [1.61, 0.14, 44.14], [1.6, 1.63, 41.62], [1.6, 0.09, 39.13], [1.56, 1.56, 36.64], [0.35, 8.35, 46.66], [0.35, 6.86, 44.14], [0.35, 8.35, 41.62], [0.35, 6.84, 38.72], [0.42, 8.41, 35.48], [6.61, 6.11, 46.66], [6.61, 4.62, 44.14], [6.61, 6.11, 41.62], [6.61, 4.63, 39.19], [6.61, 6.26, 36.29], [0.35, 3.87, 46.66], [0.35, 2.38, 44.14], [0.35, 3.87, 41.62], [0.35, 2.35, 39.09], [0.35, 3.94, 36.82], [6.61, 1.63, 46.66], [6.61, 0.14, 44.14], [6.61, 1.63, 41.62], [6.61, 0.1, 39.16], [6.61, 1.64, 36.13], [5.36, 8.35, 46.66], [5.36, 6.86, 44.14], [5.36, 8.35, 41.62], [5.36, 6.84, 38.71], [5.29, 8.41, 35.49], [4.11, 6.11, 46.66], [4.11, 4.62, 44.14], [4.11, 6.11, 41.62], [4.1, 4.65, 39.19], [4.13, 6.13, 36.15], [5.36, 3.87, 46.66], [5.36, 2.38, 44.14], [5.36, 3.87, 41.62], [5.37, 2.35, 39.09], [5.36, 3.94, 36.81], [4.11, 1.63, 46.66], [4.11, 0.14, 44.14], [4.11, 1.63, 41.62], [4.11, 0.09, 39.14], [4.16, 1.55, 36.69], [2.86, 8.35, 46.66], [2.86, 6.86, 44.14], [2.86, 8.35, 41.62], [2.86, 6.83, 38.66], [2.85, 8.33, 36.41], [2.86, 3.87, 46.66], [2.86, 2.38, 44.14], [2.86, 3.87, 41.62], [2.85, 2.38, 38.97], [2.86, 3.92, 36.58]], "largest_force_eV_per_A": 0.044}, "notes_on_the_results": {"known_limit": "Against measurements of liquid metals on crystals with a gap, this method's works of separation did worse than predicting no change. They are those of ideal, clean faces, and can be many times the measured ones, above all on diamond, SiC and nitrides. "}, "run_times": ["structure search with the learned potential PET-MAD and D3 (140 atoms): 322 s on 16 vCPUs (AMD EPYC).", "r²SCAN+rVV10 potentials and edges of a bulk crystal in our DFT code (20 atoms): 20 s on 16 vCPUs (AMD EPYC).", "HSE06 band edges of a bulk crystal in our DFT code (20 atoms): 7 s on 60 vCPUs (AMD EPYC).", "r²SCAN+rVV10 relaxation of a slab in our DFT code, 3 runs (60 to 140 atoms): 29 to 236 s each on 16 vCPUs (AMD EPYC).", "r²SCAN+rVV10 single point of a slab in our DFT code, 3 runs (60 to 140 atoms): 37 to 298 s each on 16 vCPUs (AMD EPYC, Intel Xeon)."]}